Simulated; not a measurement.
{"reaction": "SiF4 + CH3CH2OH → SiF3OCH2CH3 + HF", "what": "Protolysis in the gas: the CH3CH2O of CH3CH2OH takes the place of F on Si, and that leaves with its H.", "about": "One reaction of two uncharged molecules in the gas. The first is a precursor for atomic layer or chemical vapour deposition, a fragment of one or the product of its earlier exchanges, and the other a co-reactant, etchant, by-product or radical that it may meet. Such reactions run where doses overlap, and are only analogues of those on a surface. The reaction was listed by rule, so the same pair may react faster in another way, and its molecules may never have been made. Each is taken as a monomer, though some, such as BH3 and many of Al's, dimerise. Formulas show which atoms are joined, and no multiple bonds.", "method": {"program": "PySCF 2.15.1, in Gaussian basis sets with density fitting. Elements beyond Kr have scalar-relativistic core potentials, and lighter ones no relativity.", "search": "The learned potential OrbMol-v2 searched each molecule's shapes, conformers and spins. It sought the path from random guesses with the bonds half made, and by drawing the free molecules together, and followed each saddle down on both sides. Isomers of one complex are taken to interconvert freely.", "structures": "The lowest few forms of each molecule and the lowest path's saddles were relaxed in ωB97X-D3(BJ), in def2-TZVP with def2-SVP on C and H. So were that path's intermediates, and the reactants' complex and the deepest one where the potential binds them by over 34 kJ/mol, in one whole spin. That functional also gave the harmonic vibrations (by finite differences), the dipoles, the Mayer bond orders and the Hirshfeld charges, whose free atoms are spherical, spin-restricted Hartree–Fock ones.", "energies": "Single points on those structures in def2-TZVPD, with no counterpoise correction. ωB97M-V is the main method, and each molecule has the spin that is lowest in it. Open shells are unrestricted, and so is a singlet saddle, pair's complex or molecule with a partly filled d shell, where ωB97X-D3(BJ) finds that lower. Those states were tested for stability only in that functional, from which the others start. The d⁰ molecules of Cr, Ru and Os were tested too, unless a doubt says otherwise, but are taken as open shells only where all four functionals prefer that by 8 kJ/mol or more, since exact exchange favours it. Other singlet molecules are restricted and untested. r²SCAN has no exact exchange, and usually puts barriers too low. Spin–orbit coupling is left out, but for the levels of free O, OH and halogen atoms, which are from separate first-order PBE0 runs in our DFT code.", "CCSD(T)": "On restricted Hartree–Fock orbitals with a frozen core, in def2-TZVPP, plus MP2's change on going to def2-QZVPP. It isn't extrapolated to a complete basis. Transition metals' outer s and p shells, and the d shells of Ga to Br and In to I, are correlated in these valence bases with no counterpoise correction, which overbinds their saddles and complexes (by up to 26 kJ/mol, or 39%, in a few tests in MP2).", "thermal_terms": "Ideal gases at 1 bar, of rigid rotors with unscaled harmonic vibrations, each in one conformer. The entropy of modes under about 100 cm⁻¹ is damped by Grimme's formula. All the methods share these terms.", "rates": "Transition-state theory from the free reactants over each saddle, with Eckart's tunnelling. That is in series with their meeting, as hard spheres 5 Å across, and with the products' parting, by detailed balance with such a meeting (or for a single product, with its falling apart at kT/h). They're forward rates, in the limit of high pressure, with any complex in a steady state. An error of 10 kJ/mol changes one eightfold at 300 °C. The shared entropies' error can be tenfold too, and isn't in the spread."}, "known_errors": ["Against measurements on small molecules, ωB97M-V missed three of our five marks. Its reaction enthalpies are off by 7 kJ/mol on average (8%) in 27 cases with no transition metal, which passed, and by 20 (24%) in 14 with one, which missed. Its 16 rates of abstraction are off threefold on average, which passed. Its 12 other rates are off twentyfold, and their changes between like cases by 106%, which missed. The worst are its only two of transition metals: Ti(NMe2)4 with NH3 is ten million times too slow, for no known reason, and Fe(CO)4 with H2, which changes spin, 20,000 times too fast. Its 20 activation energies are off by 7 kJ/mol (42%), which missed. In that order CCSD(T), which lacks that Ti case, is off by 6%, 16%, elevenfold, eightfold and 21%. Four more cases have no calculated rate. Nearly all the rates are of silanes and germanes, and none is of Mo, W, Ru, Rh or Ir, nor of an exchange between centres, a silylation, an addition to an oxo or a transfer of O.", "In 47 random cases with a rate, most of them small, a separate search from other random starts gave one over ten times higher in 1 (2%), by 300,000 times, and over ten times lower in 2.", "DFT refines only the potential's lowest saddle for a stage, unless that fails. "], "molecules": {"SiF4": {"spin": "singlet", "reacting_bonds": ["Si–F 1.57 Å, order 1.20"], "charges_e": ["Si +0.69"], "dipole_D": 0.0, "symmetry_number": 12}, "CH3CH2OH": {"spin": "singlet", "reacting_bonds": ["H–O 0.96 Å, order 0.98"], "dipole_D": 1.66, "symmetry_number": 1}, "SiF3OCH2CH3": {"spin": "singlet", "reacting_bonds": ["Si–O 1.60 Å, order 1.30"], "charges_e": ["Si +0.64"], "dipole_D": 2.76, "symmetry_number": 1}, "HF": {"spin": "singlet", "reacting_bonds": ["H–F 0.93 Å, order 0.97"], "dipole_D": 1.9, "symmetry_number": 1}}, "reaction_enthalpy_at_298_K_kJ_mol": {"ωB97M-V": 24.1, "PW6B95-D3(BJ)": 24.7, "PBE0-D3(BJ)": 23.7, "r²SCAN-D4": 27.8, "CCSD(T)": 26.6, "range": "4.1 kJ/mol, 16% of their mean size", "signs": "agree"}, "of_which_zero_point_kJ_mol": -5.7, "reaction_entropy_at_298_K_J_mol_K": 1.4, "ωB97M-V_reaction_free_energy_at_1_bar_kJ_mol": {"100 °C": 24.2, "200 °C": 24.8, "300 °C": 25.3, "400 °C": 25.9}, "paths": [{"whole_spin": "singlet", "tries": 240, "path": "The lowest found. A lower one may exist.", "stages": [{"saddle_between": "the reactants' complex and the products' complex, by descents in DFT", "imaginary_mode_cm-1": "792i", "enthalpy_over_the_free_reactants_at_298_K_kJ_mol": {"ωB97M-V": 67.9, "PW6B95-D3(BJ)": 69.2, "PBE0-D3(BJ)": 66.2, "r²SCAN-D4": 60.4, "CCSD(T)": 82.1, "range": "21.7 kJ/mol, 31% of their mean size", "signs": "agree"}, "of_which_zero_point_kJ_mol": -3.1, "entropy_at_298_K_J_mol_K": -159.1, "parting": ["Si–F 1.93 Å, order 0.60", "H–O 1.18 Å, order 0.47"], "forming": ["Si–O 1.72 Å, order 0.90", "H–F 1.18 Å, order 0.45"], "charge_on_the_first_reactants_atoms_e": -0.23, "structure_Å": "F 0.00 0.00 0.00; Si 0.55 -1.45 0.27; F -0.32 -2.40 1.20; F 0.24 -2.14 -1.15; F 1.37 -0.77 1.88; C 2.66 -4.13 0.29; H 3.23 -4.94 -0.19; H 1.59 -4.38 0.23; H 2.95 -4.08 1.35; C 2.96 -2.82 -0.42; H 4.02 -2.56 -0.38; H 2.64 -2.85 -1.47; O 2.25 -1.72 0.19; H 2.26 -1.27 1.28"}]}], "rates": {"°C": [100, 200, 300, 400], "log10_rate_constant_cm3_per_molecule_and_s": {"ωB97M-V": [-24.1, -22.1, -20.7, -19.7], "PW6B95-D3(BJ)": [-24.3, -22.2, -20.8, -19.8], "PBE0-D3(BJ)": [-23.9, -21.9, -20.6, -19.6], "r²SCAN-D4": [-23.1, -21.3, -20.0, -19.1], "CCSD(T)": [-26.1, -23.6, -22.0, -20.8], "range": [3.0, 2.3, 2.0, 1.7]}, "ωB97M-V_log10_chance_per_collision": [-14.7, -12.7, -11.4, -10.4], "ωB97M-V_limited_at_300_°C_by": "a saddle", "ωB97M-V_tunnelling_factor_at_the_highest_saddle": [1.5, 1.3, 1.2, 1.1]}, "run_times": ["search over shapes, conformers and spins, with the learned potential OrbMol-v2, 4 runs (2 to 12 atoms): 12 to 27 s each on 4 vCPUs (AMD EPYC, Intel Xeon).", "ωB97X-D3(BJ) relaxations and vibrations, and single points in four functionals, in PySCF, 2 runs (5 to 12 atoms): 58 to 523 s each on 8 vCPUs (AMD EPYC).", "ωB97X-D3(BJ) relaxations and vibrations, and single points in four functionals, in PySCF, 2 runs (2 to 9 atoms): 10 to 112 s each on 4 vCPUs (AMD EPYC, Intel Xeon).", "search for a reaction's path, with the learned potential OrbMol-v2, 2 runs (14 atoms): 304 to 591 s each on 16 vCPUs (AMD EPYC).", "ωB97X-D3(BJ) saddle search and vibrations, and single points in four functionals, in PySCF (14 atoms): 1,614 s on 8 vCPUs (AMD EPYC).", "CCSD(T) in a triple-zeta basis, and MP2 in that and a quadruple-zeta one, in PySCF, 2 runs (12 to 14 atoms): 1,043 to 1,922 s each on 16 vCPUs (AMD EPYC).", "CCSD(T) in a triple-zeta basis, and MP2 in that and a quadruple-zeta one, in PySCF (5 atoms): 86 s on 8 vCPUs (AMD EPYC).", "CCSD(T) in a triple-zeta basis, and MP2 in that and a quadruple-zeta one, in PySCF, 2 runs (2 to 9 atoms): 4 to 73 s each on 4 vCPUs (AMD EPYC, Intel Xeon)."]}